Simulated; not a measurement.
{"formula": "Ge3O4", "space_group": "P4_2/mbc", "property": "phonon spectrum", "method": {"name": "harmonic phonons by finite displacements in r²SCAN", "program": "The DFT code for the forces and phonopy 4.13 for the dynamical matrices, with our own scripts for the force constants, their interpolation and the sums", "known_error": "In our tests of r²SCAN on insulators without moments, the highest optical frequency at Γ, without any longitudinal shift, was typically 1.3% from the measured one (91 crystals) and the entropy at 298 K 1.2% (62), with nine in ten within about 6 and 4%, but one soft polar mode was 30% too low. Those tests had phonopy's usual interpolation, and not this one, which hasn't been tested against measurement. It's least sure for the softest sound waves, which it can make too stiff or too soft, and so for the displacements, above all in layers, chains or molecules."}, "notes": ["The force constants are from frozen waves at 6 distinct wavevectors, on a superlattice that is at least 11 Å across.", "The LO–TO splitting is from Born charges and ε∞ found by perturbation theory with r²SCAN.", "The sums over the modes are given whether or not the crystal survives to each temperature, and leave out anharmonicity and thermal expansion.", "An instability between the calculated wavevectors could be missed, as could a weak one to a uniform strain.", "The Debye temperature is that of a Debye spectrum with the same mean frequency, and can lie far from the usual one, which rests on the sound waves.", "The remaining notes are on the crystal's structure and ground state.", "The gap in r²SCAN is typically 20 to 30% too narrow, by our tests."], "caution": "The crystal's structure or ground state is in some doubt; see the notes after the results.", "structure": {"cell": {"a": 8.042, "c": 5.641}, "sites": [["Ge", "4d", 0, 0.5, 0.25], ["Ge", "8h", 0.1479, 0.1674, 0], ["O", "8g", 0.3318, 0.8318, 0.25], ["O", "8h", 0.1023, 0.6203, 0]], "relaxed_in": "r²SCAN", "starting_structure": "a guess, made by putting other elements into another crystal's structure, and relaxing or resizing it with learned potentials"}, "values": {"has_imaginary_modes": false, "highest_frequency_cm-1": 704, "optical_frequencies_at_gamma_cm-1": [78, 78, 88, 99, 111, 111, 128, 132, 132, 137, 139, 139, 139, 141, 153, 158, 169, 169, 172, 183, 183, 215, 220, 220, 220, 230, 237, 237, 239, 244, 246, 263, 263, 274, 288, 288, 291, 332, 332, 340, 376, 394, 394, 402, 405, 408, 408, 408, 418, 418, 419, 429, 429, 431, 434, 450, 457, 460, 460, 474, 504, 504, 513, 527, 527, 527, 561, 564, 588, 588, 597, 597, 611, 622, 622, 634, 648, 649, 691, 696, 704], "frequencies_at_zone_boundary_cm-1": {"M": [31, 31, 54, 54, 83, 83, 99, 99, 111, 111, 138, 138, 139, 139, 143, 143, 144, 144, 165, 165, 169, 169, 182, 182, 214, 214, 226, 226, 236, 236, 236, 236, 238, 238, 278, 278, 278, 278, 289, 289, 333, 333, 369, 369, 385, 385, 396, 396, 418, 418, 419, 419, 424, 424, 430, 430, 435, 435, 438, 438, 461, 461, 504, 504, 521, 521, 539, 539, 553, 553, 570, 570, 588, 588, 619, 619, 642, 642, 658, 658, 681, 681, 694, 694], "X": [53, 53, 69, 69, 82, 82, 83, 83, 111, 111, 134, 134, 136, 136, 144, 144, 149, 149, 154, 154, 172, 172, 184, 184, 220, 220, 222, 222, 234, 234, 240, 240, 244, 244, 275, 275, 281, 281, 288, 288, 329, 329, 369, 369, 396, 396, 405, 405, 413, 413, 416, 416, 426, 426, 428, 428, 437, 437, 441, 441, 462, 462, 508, 508, 516, 516, 521, 521, 575, 575, 586, 586, 589, 589, 600, 600, 630, 630, 643, 643, 693, 693, 696, 696], "Z": [69, 69, 77, 77, 111, 111, 112, 112, 118, 118, 124, 124, 129, 129, 139, 139, 144, 144, 145, 145, 195, 195, 207, 207, 221, 221, 227, 227, 246, 246, 257, 257, 259, 259, 272, 272, 287, 287, 314, 314, 319, 319, 329, 329, 354, 354, 365, 365, 379, 379, 410, 410, 442, 442, 445, 445, 452, 452, 472, 472, 493, 493, 518, 518, 524, 524, 551, 551, 552, 552, 594, 594, 595, 595, 604, 604, 642, 642, 646, 646, 676, 676, 682, 682], "R": [78, 78, 82, 82, 96, 96, 110, 110, 115, 115, 123, 123, 127, 127, 130, 130, 157, 157, 162, 162, 199, 199, 207, 207, 218, 218, 219, 219, 244, 244, 251, 251, 271, 271, 275, 275, 288, 288, 299, 299, 324, 324, 324, 324, 360, 360, 372, 372, 389, 389, 392, 392, 427, 427, 432, 432, 472, 472, 480, 480, 499, 499, 511, 511, 527, 527, 545, 545, 563, 563, 572, 572, 602, 602, 616, 616, 634, 634, 648, 648, 676, 676, 680, 680], "A": [88, 88, 88, 88, 102, 102, 102, 102, 104, 104, 104, 104, 145, 145, 145, 145, 156, 156, 156, 156, 203, 203, 203, 203, 210, 210, 210, 210, 251, 251, 251, 251, 270, 270, 270, 270, 304, 304, 304, 304, 318, 318, 318, 318, 368, 368, 368, 368, 382, 382, 382, 382, 439, 439, 439, 439, 468, 468, 468, 468, 504, 504, 504, 504, 541, 541, 541, 541, 558, 558, 558, 558, 627, 627, 627, 627, 632, 632, 632, 632, 677, 677, 677, 677]}, "dispersion_cm-1": {"(ζ, 0, 0)": {"ζ = 0": [0, 0, 0, 78, 78, 88, 99, 111, 116, 128, 132, 136, 137, 139, 139, 139, 141, 153, 158, 169, 172, 173, 183, 183, 215, 220, 220, 220, 230, 237, 237, 239, 243, 246, 263, 274, 288, 288, 291, 296, 332, 336, 340, 376, 394, 395, 402, 405, 408, 409, 417, 417, 419, 428, 429, 431, 434, 450, 457, 460, 460, 474, 478, 504, 504, 513, 527, 527, 561, 564, 588, 588, 594, 597, 597, 611, 622, 634, 648, 649, 680, 691, 696, 704], "ζ = 1/4*": [28, 36, 45, 72, 80, 86, 92, 105, 111, 119, 131, 136, 137, 138, 143, 146, 146, 148, 149, 162, 178, 178, 179, 180, 218, 220, 220, 222, 230, 237, 238, 240, 242, 248, 265, 275, 286, 288, 288, 292, 330, 331, 351, 383, 387, 398, 401, 409, 410, 410, 416, 417, 417, 428, 429, 434, 436, 445, 448, 451, 461, 462, 500, 506, 507, 516, 524, 525, 566, 572, 587, 587, 587, 595, 596, 610, 624, 637, 640, 648, 686, 692, 695, 702], "ζ = 1/2": [53, 53, 69, 69, 82, 82, 83, 83, 111, 111, 134, 134, 136, 136, 144, 144, 149, 149, 154, 154, 172, 172, 184, 184, 220, 220, 222, 222, 234, 234, 240, 240, 244, 244, 275, 275, 281, 281, 288, 288, 329, 329, 369, 369, 396, 396, 405, 405, 413, 413, 416, 416, 426, 426, 428, 428, 437, 437, 441, 441, 462, 462, 508, 508, 516, 516, 521, 521, 575, 575, 586, 586, 589, 589, 600, 600, 630, 630, 643, 643, 693, 693, 696, 696]}, "(ζ, ζ, 0)": {"ζ = 0": [0, 0, 0, 78, 78, 88, 99, 111, 116, 128, 132, 136, 137, 139, 139, 139, 141, 153, 158, 169, 172, 173, 183, 183, 215, 220, 220, 220, 230, 237, 237, 239, 243, 246, 263, 274, 288, 288, 291, 296, 332, 336, 340, 376, 394, 395, 402, 405, 408, 409, 417, 417, 419, 428, 429, 431, 434, 450, 457, 460, 460, 474, 478, 504, 504, 513, 527, 527, 561, 564, 588, 588, 594, 597, 597, 611, 622, 634, 648, 649, 680, 691, 696, 704], "ζ = 1/4*": [17, 36, 67, 76, 81, 82, 85, 95, 112, 117, 135, 135, 138, 142, 143, 143, 145, 148, 148, 169, 169, 170, 183, 185, 215, 215, 222, 226, 231, 237, 238, 239, 241, 250, 266, 277, 286, 286, 287, 289, 330, 330, 357, 383, 384, 397, 397, 401, 414, 415, 416, 417, 418, 429, 432, 433, 435, 439, 441, 445, 460, 463, 504, 508, 511, 517, 524, 536, 551, 571, 581, 586, 588, 589, 607, 608, 631, 639, 646, 655, 680, 692, 695, 699], "ζ = 1/2": [31, 31, 54, 54, 83, 83, 99, 99, 111, 111, 138, 138, 139, 139, 143, 143, 144, 144, 165, 165, 169, 169, 182, 182, 214, 214, 226, 226, 236, 236, 236, 236, 238, 238, 278, 278, 278, 278, 289, 289, 333, 333, 369, 369, 385, 385, 396, 396, 418, 418, 419, 419, 424, 424, 430, 430, 435, 435, 438, 438, 461, 461, 504, 504, 521, 521, 539, 539, 553, 553, 570, 570, 588, 588, 619, 619, 642, 642, 658, 658, 681, 681, 694, 694]}, "(0, 0, ζ)": {"ζ = 0": [0, 0, 0, 78, 78, 88, 99, 111, 111, 128, 132, 132, 137, 139, 139, 139, 146, 153, 158, 169, 169, 172, 183, 183, 215, 220, 220, 220, 230, 237, 237, 239, 246, 251, 263, 263, 274, 288, 288, 291, 332, 332, 340, 376, 394, 394, 402, 405, 408, 408, 409, 417, 417, 419, 429, 429, 431, 434, 457, 460, 460, 474, 504, 504, 512, 527, 527, 527, 561, 564, 588, 588, 597, 597, 611, 622, 622, 634, 648, 649, 665, 691, 696, 704], "ζ = 1/4*": [40, 40, 80, 80, 87, 102, 108, 109, 109, 127, 127, 128, 136, 136, 138, 147, 147, 149, 153, 153, 173, 199, 199, 199, 209, 220, 220, 222, 226, 231, 253, 253, 257, 261, 261, 266, 284, 285, 285, 286, 327, 327, 343, 369, 376, 376, 384, 391, 391, 394, 399, 413, 424, 436, 436, 449, 449, 451, 455, 461, 478, 478, 493, 520, 520, 530, 530, 548, 554, 574, 574, 594, 594, 605, 615, 615, 618, 626, 654, 658, 660, 687, 691, 692], "ζ = 1/2": [69, 69, 77, 77, 111, 111, 112, 112, 118, 118, 124, 124, 129, 129, 139, 139, 144, 144, 145, 145, 195, 195, 207, 207, 221, 221, 227, 227, 246, 246, 257, 257, 259, 259, 272, 272, 287, 287, 314, 314, 319, 319, 329, 329, 354, 354, 365, 365, 379, 379, 410, 410, 442, 442, 445, 445, 452, 452, 472, 472, 493, 493, 518, 518, 524, 524, 551, 551, 552, 552, 594, 594, 595, 595, 604, 604, 642, 642, 646, 646, 676, 676, 682, 682]}}, "density_of_states": {"bin_width_cm-1": 40, "percent_of_modes": [0, 3, 8, 10, 5, 8, 8, 5, 3, 8, 8, 6, 5, 4, 6, 5, 4, 3]}, "mean_frequency_cm-1": 348, "mean_frequency_by_element_cm-1": {"Ge": 212, "O": 450}, "debye_temperature_of_the_mean_frequency_K": 668, "widest_gap_cm-1": 0, "zero_point_energy_meV_per_atom": 64.8, "vibrational_free_energy_meV_per_atom": {"50 K": 65, "100 K": 63, "200 K": 54, "298 K": 37, "600 K": -51, "1000 K": -223}, "vibrational_entropy_J_per_K_mol_atoms": {"50 K": 1.4, "100 K": 5.0, "200 K": 13.0, "298 K": 19.9, "600 K": 35.0, "1000 K": 47.2}, "isochoric_heat_capacity_J_per_K_mol_atoms": {"50 K": 3.0, "100 K": 7.9, "200 K": 15.3, "298 K": 19.3, "600 K": 23.2, "1000 K": 24.3}, "isochoric_specific_heat_at_298_K_J_per_g_K": 0.478, "mean_on_site_force_constant_N_per_m": {"Ge": 260, "O": 215}, "rms_displacement_along_one_axis_at_298_K_Å": {"Ge": 0.082, "O": 0.087}, "rms_displacement_along_one_axis_at_0_K_Å": {"Ge": 0.039, "O": 0.055}, "rms_displacement_by_axis_at_298_K_Å": {"Ge": {"c": 0.08, "perpendicular to c": 0.083}, "O": {"c": 0.073, "perpendicular to c": 0.093}}}, "ground_state": {"method": "r²SCAN", "program": "dft", "energy_above_hull_meV_per_atom": 100, "magnetic_order": "none"}, "notes_on_the_results": {"notes": ["For the interpolation, each force constant, apart from the dipoles' part, which is summed by Ewald's method, is shared among its pair's periodic images, with weights that fall as the seventh power of their distance, and the shares are then adjusted to meet Born and Huang's conditions of rotational invariance and zero stress. That leaves the modes at the superlattice's own wavevectors as they were calculated.", "The optical frequencies at Γ are without the shift of the longitudinal modes, which takes none above the highest.", "The zone's boundary is listed only where a wave doubles the cell. The softest mode there has 79% of its kinetic energy on Ge and 21% on O, and moves the atoms mostly perpendicular to c.", "The spectrum has no gap wider than 6 cm⁻¹.", "The dispersion's lines are in the reciprocal axes of the conventional cell, and run from Γ up to the wave that doubles the primitive cell. A point with * is interpolated, which is least sure for the lowest branches, and can make a real mode imaginary, or an imaginary one real. At ζ = 0 the longitudinal modes have their shift for that direction.", "The remaining notes are on the crystal's structure and ground state.", "Learned potentials relaxed some other structures of this formula and put them higher, and DFT didn't calculate them, so one may still be lower."]}, "run_times": {"this_property": ["r²SCAN single point (28 atoms, 64 k-points): 26 s on 4 vCPUs (AMD EPYC).", "r²SCAN single point, 57 runs: from 18 s (28 atoms, 64 k-points) to 75 s (56 atoms, 32 k-points) on 16 vCPUs (AMD EPYC), summing to 39 min.", "r²SCAN DFPT permittivity and Born charges with their ground state (28 atoms, 48 k-points, further k-points of its own for the field's response): 32 s on 16 vCPUs (AMD EPYC).", "phonopy, phonon spectrum and thermal properties from given force constants (28 atoms): 10 s on 4 vCPUs (Intel Xeon).", "phonopy, phonon spectrum and thermal properties from given force constants (28 atoms): 32 s on 1 vCPU (Intel Xeon).", "phonopy, phonon density of states from given force constants (28 atoms): 5 s on 1 vCPU (Intel Xeon).", "phonopy, phonon dispersion from given force constants (28 atoms): 1 s on 1 vCPU (Intel Xeon).", "Together these used 11 vCPU-hours."]}}